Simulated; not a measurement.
{"series": "Al vacancy at the dislocations of Al", "what_changes": "the dislocation", "about": "These values are gathered from the members' own records, and the series may have further members that aren't given here. A pair of members is compared in the methods that have both. The methods disagree on it if two put it in opposite orders, each by more than any stated margin, and it's otherwise too close to tell if one is within that margin. Signs are counted likewise. A percentage is null where the mean size is within the margin. Agreement between methods doesn't show that they're right.", "quantities": [{"quantity": "the binding energy at the best place found, in eV (positive for attraction)", "methods_and_checks": ["Plane-wave PAW DFT, on periodic arrays of dislocations 1 to 4 nm apart. PBEsol relaxed the structures, or RPBE those of Fe, Co and Ni, and the other methods are single points. This kind of calculation narrowly missed its check against measurements. r²SCAN gave 9 of 13 bindings within a factor of 1.5 (median error 18%), while H in Al, N in Fe, O in Ta and Ag in Al were 36 to 70% too weak. Differences between like cases had 13 of 16 signs right, but a median error of 53%, where 50% was allowed. That covers only the hosts Al, Fe, Ni, Cu, Ag, Ta and W."], "members": [{"member": "1/2⟨110⟩ 60° dislocation", "PBEsol": 0.22, "r²SCAN": 0.21, "RPBE": 0.19}, {"member": "1/2⟨110⟩ edge dislocation", "RPBE": 0.2}]}]}